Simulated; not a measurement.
{"material": "Pm-3m TbZn(100) on Cmcm Sr₃Sn₂O₇(100)", "family": "metals on semiconductors and insulators", "design": {"substrate": "Sr3Sn2O7", "film": "TbZn", "fit": 1}, "method": "One abrupt interface between two stoichiometric slabs in vacuum, at 0 K, with the film strained to the substrate. Indices are on the axes of each space group's standard setting. Each crystal was relaxed beforehand in r²SCAN+rVV10 in VASP. The learned potential PET-MAD ranked its faces and endings, and with D3 chose the arrangement, and but for magnetic metals and some other magnets set the film's thinning and inner displacements and each slab's far face, which DFT holds as they are. r²SCAN+rVV10 in our DFT code (PAW, 480 eV, dipole correction) relaxed up to 6 Å on each side of the interface, and the same atoms of each slab alone, for up to three pairs of endings. The values are those of the pair with the highest work of separation less the cost of its two cuts, which is the potential's less what the bare slabs gain in DFT. Band edges are those of the unstrained bulk crystals in HSE06, plus any spin–orbit shift from r²SCAN in VASP, lined up by the atoms' potentials in each slab's middle, and followed to the interface along any field there.", "check_against_measurements": {"summary": "The barriers were compared with published measurements on 249 pairs, whatever face was measured and with a pair's two barriers related by its measured gap, and were 0.45 eV off for electrons and 0.53 for holes (root mean square), with the largest misses on wide gaps. Their differences between two substrates under one metal beat predicting none, though for electrons only narrowly without the gaps of over 5 eV, but those between two metals on one substrate didn't: they were 0.44 eV off against 0.38, though 70% of those measured at 0.2 eV or more had the right sign. The works were compared with those of 62 pairs, mostly from liquid drops on ceramics or glass and then raised by 28% (the median by which the solid metals' calculated surface energies exceed their liquids' measured surface tensions), and were 0.76 J/m² too high on average, most of all on nitrides, SiC and diamond, and their differences were worse than predicting none (1.04 against 0.54 J/m²). The dipole is unchecked. Where two metals' barriers were calculated to differ by 0.65 eV or more, the measured difference was typically a third of that, so a ranking of metals is the calculation's, and may not hold in real contacts. The 25 electron barriers that were calculated at 0.6 eV or less, with 1.5 eV or more for holes, were 0.5 eV too low on average. About a fifth of the library was added after this comparison: most of its magnets, ordered alloys and semimetals, every crystal of over 24 atoms, and those with Pr, Nd or a noble gas. Eleven electron barriers with those metals, seven of them Cr's, were then 0.77 eV off, or 0.43 without Cr on BN, which was 2.2 eV too low. Three more were stopped unfinished.", "properties": {"electron barrier": {"bar": "missed, with an error in a change of substrate of 0.63 eV, against a bar of 0.40 and 1.31 for predicting no change", "least_change_taken_as_resolved": "0.65 eV"}, "hole barrier": {"bar": "missed, with an error in a change of substrate of 0.80 eV, against a bar of 0.40 and 1.71 for predicting no change", "least_change_taken_as_resolved": "0.8 eV"}}, "failed": {"a barrier's change between two metals on one substrate": "an error of 0.44 eV, against a bar of 0.40 and 0.38 for predicting no change", "work of separation": "an error in a change of 1.04 J/m², against a bar of 0.45 and 0.54 for predicting no change"}}, "known_limit": "Against measurements of liquid metals on crystals with a gap, this method's works of separation did worse than predicting no change. They are those of ideal, clean faces, and can be many times the measured ones, above all on diamond, SiC and nitrides. Where our DFT code holds a lanthanide's 4f shell in the core, it uses pslibrary's PAW files with an added f projector. That projector was set by agreement with VASP, so a repeat in VASP isn't wholly independent. Our DFT code often warns that a k-mesh, which is shifted off Γ, lacks the crystal's symmetry. For 107 bulk crystals with that warning, the HSE06 gaps were within 0.1 eV of VASP's. Its effect on the slabs is untested.", "warnings": ["The 4f electrons of Tb are held in the core, as for a trivalent atom, by pslibrary's PAW files with an added f projector that was set by agreement with VASP.", "Nothing tests how far the two crystals would react in time, or whether this interface could be grown. Other faces, endings or oxygen contents can give very different values."], "caution": "Some of these results are doubtful; see the notes after them.", "substrate": {"formula": "Sr3Sn2O7", "space_group": "Cmcm", "lattice_lengths_A": [20.533, 5.791, 5.709], "face": "(100)", "cells_in_the_ending": 1, "outer_planes_before_relaxing": "Sr₂O₂, Sn₂O₂ at 1.9 Å, O₂ at 2.3 Å", "on_the_relaxed_bare_face": "each element's outermost atom lies at a depth of 0.0 Å for O, 0.2 Å for Sr and 2.0 Å for Sn", "hse06_gap_eV": 4.13, "r2scan_rvv10_gap_without_spin_orbit_coupling_eV": 3.16, "spin_orbit_coupling_included": true, "bare_ionisation_energy_eV": 5.35, "bare_electron_affinity_eV": 1.22}, "film": {"formula": "TbZn", "space_group": "Pm-3m", "lattice_lengths_A": [3.546, 3.546, 3.546], "face": "(100)", "cells_in_the_ending": 1, "outer_planes_before_relaxing": "Tb, Zn at 1.8 Å", "on_the_relaxed_bare_face": "each element's outermost atom lies at a depth of 0.0 Å for Tb and 1.5 Å for Zn", "note": "The lattice lengths are the unstrained crystal's, and the bare levels the strained film's.", "bare_work_function_eV": 3.06}, "fit": "5 cells of TbZn(100) on 2 of Sr₃Sn₂O₇(100), with [02-1] along [01-1], in 66.1 Å² and 136 atoms; the film is strained by +3.3% and +1.8% in the plane and −2.3% along its normal", "values": {"electron_barrier_eV": -0.3, "hole_barrier_eV": 4.43, "work_of_separation_J_per_m2": 1.48, "shortest_distance_across_A": 2.18, "interface_dipole_eV": 2.15}, "standard_errors": {"electron_barrier_eV": 0.3, "hole_barrier_eV": 0.3, "interface_dipole_eV": 0.3}, "definitions": {"electron_barrier_eV": "The substrate's conduction edge less the Fermi level.", "hole_barrier_eV": "The Fermi level less the substrate's valence edge.", "work_of_separation_J_per_m2": "The energy to part the interface into two relaxed slabs, with the film still strained.", "shortest_distance_across_A": "The shortest distance between an atom of the substrate and one of the film.", "interface_dipole_eV": "How far joining raises the film's levels against the substrate's, from where a common vacuum level puts them.", "standard_errors": "Rough allowances for tied endings, a field in a slab, charge in r²SCAN's bands or a semimetal's gap on the k-mesh. They aren't statistical, and leave out the method's own error."}, "search": ["the learned potential PET-MAD, with D3's dispersion, relaxed 32 placings of 2 pairs of endings, and has a work of separation of 1.76 J/m² for this one", "Sr₃Sn₂O₇ ends, before relaxing and in one cell of its face, in Sr₂O₂, Sn₂O₂ at 1.9 Å, O₂ at 2.3 Å", "TbZn ends, before relaxing and in one cell of its face, in Tb, Zn at 1.8 Å", "the potential has no spin, and was given Y in place of Tb"], "other_endings": ["in the same DFT with TbZn ending in Zn, Tb at 1.8 Å, which ranks 0.21 J/m² behind: electron barrier 0.11 eV, hole barrier 4.02 eV, dipole +3.02 eV and work of separation 1.27 J/m², with a bare work function of 4.35 eV for TbZn and Zn–O nearest across (its joined cell's furthest atom, of Tb, moved 1.72 Å; less sure, for charge in r²SCAN's own bands and a rearranged joined cell)"], "bonding": "shortest distance across 2.18 Å (Tb–O, the film's atom first); contacts within 1.17 times their covalent radii and 0.7 Å of both atoms' shortest: Tb–O 6.0 per nm² at 2.18–2.20 Å, Zn–Sr 3.0 per nm² at 3.41–3.46 Å, Tb–Sr 1.5 per nm² at 3.99 Å", "structure": {"cell_A": [[5.709, 5.791, 0.0], [-5.709, 5.791, 0.0], [0.0, 0.0, 46.08]], "symbols": "O O Sr Sr O O Sn Sn O O Sr Sr O O O O Sn Sn O O Sr Sr O O O O Sr Sr O O Sn Sn O O Sr Sr O O O O Sn Sn O O Sr Sr O O O O Sr Sr O O Sn Sn O O Sr Sr O O O O Sn Sn O O Sr Sr O O O O Sr Sr O O Sn Sn O O Sr Sr O O O O Sn Sn O O Sr Sr O O Zn Tb Zn Tb Zn Tb Zn Tb Zn Tb Zn Tb Zn Tb Zn Tb Zn Tb Zn Tb Zn Tb Zn Tb Zn Tb Zn Tb Zn Tb Zn Tb Zn Tb Zn Tb Zn Tb Zn Tb", "substrate_atoms": 96, "positions_from_the_learned_potential_A": [[1.44, 1.78, 6.67], [-1.44, 9.8, 6.67], [1.43, 4.23, 6.89], [-1.44, 7.35, 6.89], [-2.86, 5.78, 8.43], [5.7, 5.8, 8.42], [-4.28, 7.23, 8.67], [4.28, 4.35, 8.67], [-2.85, 8.68, 8.99], [0.01, 2.9, 8.98], [-1.43, 7.26, 10.7], [1.43, 4.32, 10.7], [4.28, 4.74, 10.69], [-4.29, 6.84, 10.69], [2.85, 2.9, 12.41], [0.0, 2.9, 12.41], [4.28, 4.35, 12.71], [-4.28, 7.23, 12.71], [-2.85, 5.79, 12.95], [-0.0, 0.0, 12.95], [-1.43, 7.3, 14.52], [1.43, 4.28, 14.52], [-1.43, 9.82, 14.73], [1.43, 1.76, 14.73], [1.43, 4.65, 16.9], [-1.43, 6.93, 16.9], [-4.28, 7.18, 17.12], [4.28, 4.41, 17.12], [2.85, 2.9, 18.69], [0.0, 2.9, 18.69], [1.43, 4.34, 18.93], [-1.43, 7.24, 18.93], [-2.85, 5.79, 19.23], [-0.0, 0.0, 19.23], [4.29, 4.36, 20.87], [-4.28, 7.21, 20.87], [-1.47, 7.62, 20.98], [1.41, 3.94, 20.98], [2.89, 5.76, 22.71], [0.03, 5.83, 22.75], [-1.43, 7.26, 22.98], [1.43, 4.33, 22.96], [2.82, 2.87, 23.31], [-0.02, 2.92, 23.32], [4.26, 4.38, 24.73], [-4.31, 7.18, 24.77], [-1.34, 6.96, 25.11], [1.47, 4.72, 25.01], [1.44, 7.57, 6.67], [-1.44, 4.01, 6.67], [1.43, 10.02, 6.89], [-1.44, 1.55, 6.89], [2.85, 5.78, 8.43], [-0.01, 5.8, 8.42], [1.43, 7.23, 8.67], [-1.43, 4.35, 8.67], [2.86, 8.68, 8.99], [0.01, 8.69, 8.98], [-1.43, 1.47, 10.7], [1.43, 10.12, 10.7], [-1.43, 4.74, 10.69], [1.42, 6.84, 10.69], [-2.85, 2.9, 12.41], [-0.0, 8.69, 12.41], [-1.43, 4.35, 12.71], [1.43, 7.23, 12.71], [2.85, 5.79, 12.95], [0.0, 5.79, 12.95], [-1.43, 1.51, 14.52], [1.43, 10.07, 14.52], [-1.43, 4.03, 14.73], [1.43, 7.55, 14.73], [-4.28, 4.65, 16.9], [4.28, 6.93, 16.9], [1.43, 7.18, 17.12], [-1.43, 4.41, 17.12], [-2.85, 2.9, 18.69], [0.0, 8.69, 18.69], [1.43, 10.13, 18.93], [-1.43, 1.45, 18.93], [2.85, 5.79, 19.23], [-0.0, 5.79, 19.23], [-1.42, 4.37, 20.88], [1.43, 7.23, 20.87], [-1.4, 1.84, 20.98], [1.42, 9.77, 20.98], [-2.83, 5.76, 22.85], [0.04, 0.04, 22.82], [-1.43, 1.47, 22.97], [1.42, 10.12, 22.98], [2.84, 8.68, 23.25], [-0.04, 8.72, 23.25], [-1.45, 4.4, 24.75], [1.4, 7.22, 24.69], [4.22, 6.94, 25.05], [-4.29, 4.55, 25.09], [-2.85, 4.5, 39.41], [-3.99, 6.82, 37.88], [-2.85, 4.51, 36.11], [-3.99, 6.83, 34.4], [-2.85, 4.51, 32.67], [-3.96, 6.8, 31.37], [-3.02, 4.83, 29.67], [1.35, 2.1, 28.7], [0.58, 3.35, 39.41], [-0.57, 5.66, 37.88], [0.58, 3.35, 36.11], [-0.57, 5.67, 34.4], [0.58, 3.35, 32.67], [-0.44, 5.64, 30.74], [-1.19, 4.04, 28.15], [-1.34, 7.07, 27.3], [1.72, 6.82, 39.41], [0.57, 9.14, 37.88], [1.72, 6.83, 36.11], [0.58, 9.14, 34.4], [1.72, 6.83, 32.67], [0.46, 9.0, 30.87], [1.44, 7.3, 28.55], [1.34, 10.11, 27.26], [5.14, 5.66, 39.41], [-1.71, 2.19, 37.88], [5.15, 5.67, 36.11], [-1.71, 2.19, 34.4], [5.14, 5.67, 32.67], [-1.76, 2.29, 30.78], [5.42, 5.7, 29.56], [4.15, 7.11, 27.22], [-1.71, 7.98, 39.41], [2.86, 4.5, 37.88], [-1.7, 7.99, 36.11], [2.86, 4.51, 34.4], [-1.71, 7.98, 32.67], [2.87, 4.58, 30.85], [-1.59, 9.82, 28.18], [1.45, 4.67, 27.15]], "relaxed_positions_A": [[1.44, 1.78, 6.67], [-1.44, 9.8, 6.67], [1.43, 4.23, 6.89], [-1.44, 7.35, 6.89], [-2.86, 5.78, 8.43], [5.7, 5.8, 8.42], [-4.28, 7.23, 8.67], [4.28, 4.35, 8.67], [-2.85, 8.68, 8.99], [0.01, 2.9, 8.98], [-1.43, 7.26, 10.7], [1.43, 4.32, 10.7], [4.28, 4.74, 10.69], [-4.29, 6.84, 10.69], [2.85, 2.9, 12.41], [0.0, 2.9, 12.41], [4.28, 4.35, 12.71], [-4.28, 7.23, 12.71], [-2.85, 5.79, 12.95], [0.0, 0.0, 12.95], [-1.43, 7.3, 14.52], [1.43, 4.28, 14.52], [-1.43, 9.82, 14.73], [1.43, 1.76, 14.73], [1.43, 4.65, 16.9], [-1.43, 6.93, 16.9], [-4.28, 7.18, 17.12], [4.28, 4.41, 17.12], [2.85, 2.9, 18.69], [0.0, 2.9, 18.69], [1.43, 4.34, 18.93], [-1.43, 7.24, 18.93], [-2.85, 5.79, 19.23], [0.0, 0.0, 19.23], [4.3, 4.36, 20.93], [-4.27, 7.22, 20.93], [-1.47, 7.61, 20.97], [1.41, 3.95, 20.97], [2.9, 5.75, 22.71], [0.04, 5.85, 22.73], [-1.44, 7.25, 23.0], [1.42, 4.35, 22.98], [2.8, 2.85, 23.29], [-0.05, 2.95, 23.28], [4.23, 4.38, 24.76], [-4.34, 7.21, 24.82], [-1.35, 6.95, 25.1], [1.46, 4.73, 25.03], [1.44, 7.57, 6.67], [-1.44, 4.01, 6.67], [1.43, 10.02, 6.89], [-1.44, 1.55, 6.89], [2.85, 5.78, 8.43], [-0.01, 5.8, 8.42], [1.43, 7.23, 8.67], [-1.43, 4.35, 8.67], [2.86, 8.68, 8.99], [0.01, 8.69, 8.98], [-1.43, 1.47, 10.7], [1.43, 10.12, 10.7], [-1.43, 4.74, 10.69], [1.42, 6.84, 10.69], [-2.85, 2.9, 12.41], [0.0, 8.69, 12.41], [-1.43, 4.35, 12.71], [1.43, 7.23, 12.71], [2.85, 5.79, 12.95], [0.0, 5.79, 12.95], [-1.43, 1.51, 14.52], [1.43, 10.07, 14.52], [-1.43, 4.03, 14.73], [1.43, 7.55, 14.73], [-4.28, 4.65, 16.9], [4.28, 6.93, 16.9], [1.43, 7.18, 17.12], [-1.43, 4.41, 17.12], [-2.85, 2.9, 18.69], [0.0, 8.69, 18.69], [1.43, 10.13, 18.93], [-1.43, 1.45, 18.93], [2.85, 5.79, 19.23], [0.0, 5.79, 19.23], [-1.42, 4.37, 20.94], [1.44, 7.23, 20.93], [-1.42, 1.84, 20.96], [1.42, 9.77, 20.97], [-2.81, 5.75, 22.79], [0.05, 0.06, 22.76], [-1.43, 1.47, 22.98], [1.42, 10.14, 22.99], [2.81, 8.66, 23.23], [-0.06, 8.74, 23.22], [-1.44, 4.39, 24.78], [1.38, 7.25, 24.73], [4.24, 6.95, 25.06], [-4.31, 4.6, 25.07], [-2.83, 4.4, 39.45], [-3.98, 6.72, 37.93], [-2.83, 4.41, 36.16], [-3.97, 6.72, 34.45], [-2.83, 4.41, 32.71], [-3.94, 6.67, 31.39], [-3.0, 4.66, 29.73], [1.34, 2.06, 28.75], [0.6, 3.24, 39.45], [-0.55, 5.56, 37.93], [0.6, 3.25, 36.16], [-0.55, 5.57, 34.45], [0.59, 3.25, 32.71], [-0.38, 5.62, 30.78], [-1.17, 4.03, 28.16], [-1.41, 7.05, 27.3], [1.74, 6.72, 39.45], [0.59, 9.04, 37.93], [1.74, 6.73, 36.16], [0.59, 9.04, 34.45], [1.74, 6.72, 32.71], [0.46, 8.93, 30.99], [1.36, 7.39, 28.54], [1.34, 10.22, 27.26], [5.16, 5.56, 39.45], [-1.69, 2.09, 37.93], [5.16, 5.57, 36.16], [-1.69, 2.09, 34.45], [5.16, 5.57, 32.71], [-1.72, 2.2, 30.9], [5.45, 5.62, 29.61], [4.16, 7.1, 27.25], [-1.69, 7.88, 39.45], [2.88, 4.4, 37.93], [-1.69, 7.88, 36.16], [2.88, 4.41, 34.45], [-1.69, 7.88, 32.71], [2.91, 4.45, 30.98], [-1.58, 9.8, 28.2], [1.46, 4.71, 27.21]], "largest_force_eV_per_A": 0.065}, "notes_on_the_results": {"warnings": ["The Fermi level has reached r²SCAN's own conduction band, whose carriers hold it back, so the barriers are less sure. The edges are read just behind the relaxed atoms.", "A negative barrier's size isn't reliable, since the edges were corrected after the charge had settled, and the k-mesh misses the band's extremum. It means that there is little or no barrier, and that the other is about the gap.", "The joined cell has rearranged, moving an atom of Zn in TbZn by 2.2 Å, and another search could end elsewhere."]}, "run_times": ["structure search with the learned potential PET-MAD and D3 (136 atoms): 391 s on 16 vCPUs (AMD EPYC).", "r²SCAN+rVV10 potentials and edges of a bulk crystal in our DFT code (24 atoms): 11 s on 16 vCPUs (AMD EPYC).", "HSE06 band edges of a bulk crystal in our DFT code (24 atoms): 8 s on 60 vCPUs (AMD EPYC).", "r²SCAN+rVV10 relaxation of a slab in our DFT code, 4 runs (40 to 136 atoms): 33 to 237 s each on 16 vCPUs (AMD EPYC, Intel Xeon).", "r²SCAN+rVV10 single point of a slab in our DFT code, 4 runs (40 to 136 atoms): 28 to 337 s each on 16 vCPUs (AMD EPYC, Intel Xeon).", "r²SCAN+rVV10 relaxation of a slab in our DFT code (136 atoms): 872 s on 16 vCPUs (AMD EPYC).", "r²SCAN+rVV10 single point of a slab in our DFT code (136 atoms): 1,335 s on 16 vCPUs (AMD EPYC)."]}